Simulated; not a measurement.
{"material": "Ta2N", "structure_type": "anti-CdI2 type", "space_group": "P-3m1 (164)", "method": "Plane-wave PAW DFT, on a perfect, fully ordered crystal. r²SCAN, PBEsol and RPBE each relaxed it at 0 K within its space group, and searched its primitive cell for a lower electronic or magnetic state. Each keeps its own lattice. The main method is r²SCAN, whose lattice and moments any further method takes, with no such search. Spin–orbit coupling is left out unless it's named. The values are thermal means at 295 K over the interpolated bands' Fermi surface, of both spins. ρλ is the resistivity times the mean free path if every state has the same path, and at equal specularity and reflection a lower one usually means that walls and grain boundaries cost less. Its mean is that of the mean conductivity. The ballistic conductance is per area of the named plane. Sheets are counted in the double-zone scheme where the space group sticks bands together. These values have no lab check of their own.", "conventional_cell_by_method": {"r²SCAN": {"a_A": 3.0738, "c_A": 4.8948}, "PBEsol": {"a_A": 3.078, "c_A": 4.8244}, "RPBE": {"a_A": 3.1148, "c_A": 4.909}}, "primitive_cell_in_r²SCAN": {"vectors_A": [[3.0738, 0.0, 0.0], [-1.5369, 2.662, 0.0], [0.0, 0.0, 4.8948]], "fractional_sites": [["Ta", 0.3333, 0.6667, 0.2569], ["Ta", 0.6667, 0.3333, 0.7431], ["N", 0.0, 0.0, 0.0]]}, "by_method": {"r²SCAN": {"rho_lambda_1e-16_ohm_m2": {"along a": 11.5, "along c": 7.38, "mean": 9.68}, "ballistic_conductance_1e15_S_m2": {"(0001)": 0.921, "(10-10)": 0.706, "(11-20)": 0.708, "(10-11)": 0.76, "mean over all planes": 0.775}, "area_of_both_spins_per_A2": 31.6, "mean_speed_1e5_m_s": 7.94, "states_per_eV_and_atom": 0.374}, "PBEsol": {"rho_lambda_1e-16_ohm_m2": {"along a": 11.5, "along c": 8.18, "mean": 10.1}, "ballistic_conductance_1e15_S_m2": {"(0001)": 0.858, "(10-10)": 0.697, "(11-20)": 0.691, "(10-11)": 0.736, "mean over all planes": 0.739}, "area_of_both_spins_per_A2": 30.1, "mean_speed_1e5_m_s": 7.82, "states_per_eV_and_atom": 0.349}, "RPBE": {"rho_lambda_1e-16_ohm_m2": {"along a": 11.8, "along c": 8.05, "mean": 10.2}, "ballistic_conductance_1e15_S_m2": {"(0001)": 0.859, "(10-10)": 0.681, "(11-20)": 0.679, "(10-11)": 0.724, "mean over all planes": 0.733}, "area_of_both_spins_per_A2": 29.9, "mean_speed_1e5_m_s": 7.49, "states_per_eV_and_atom": 0.381}, "r²SCAN with spin–orbit coupling": {"rho_lambda_1e-16_ohm_m2": {"along a": 12.5, "along c": 7.92, "mean": 10.5}, "ballistic_conductance_1e15_S_m2": {"(0001)": 0.856, "(10-10)": 0.651, "(11-20)": 0.654, "(10-11)": 0.699, "mean over all planes": 0.716}, "area_of_both_spins_per_A2": 29.2, "mean_speed_1e5_m_s": 7.91, "states_per_eV_and_atom": 0.349}, "LAK": {"rho_lambda_1e-16_ohm_m2": {"along a": 11.5, "along c": 7.24, "mean": 9.63}, "ballistic_conductance_1e15_S_m2": {"(0001)": 0.932, "(10-10)": 0.704, "(11-20)": 0.706, "(10-11)": 0.761, "mean over all planes": 0.778}, "area_of_both_spins_per_A2": 31.7, "mean_speed_1e5_m_s": 8.14, "states_per_eV_and_atom": 0.364}, "TASK": {"rho_lambda_1e-16_ohm_m2": {"along a": 11.4, "along c": 7.3, "mean": 9.62}, "ballistic_conductance_1e15_S_m2": {"(0001)": 0.927, "(10-10)": 0.709, "(11-20)": 0.711, "(10-11)": 0.764, "mean over all planes": 0.78}, "area_of_both_spins_per_A2": 31.8, "mean_speed_1e5_m_s": 8.44, "states_per_eV_and_atom": 0.355}, "HSE06": {"rho_lambda_1e-16_ohm_m2": {"along a": 12.1, "along c": 7.45, "mean": 10.0}, "ballistic_conductance_1e15_S_m2": {"(0001)": 0.906, "(10-10)": 0.676, "(11-20)": 0.68, "(10-11)": 0.732, "mean over all planes": 0.75}, "area_of_both_spins_per_A2": 30.6, "mean_speed_1e5_m_s": 9.21, "states_per_eV_and_atom": 0.303}}, "mean_rho_lambda": {"range_across_methods_as_percent_of_their_mean": 8.6, "over_copper's_in_the_same_functional": {"r²SCAN": 1.47, "PBEsol": 1.56, "RPBE": 1.48, "r²SCAN with spin–orbit coupling": 1.59, "LAK": 1.46, "TASK": 1.46, "HSE06": 1.52}}, "sheets_in_r²SCAN_at_0_K_with_at_least_1_percent_of_the_area": [{"copies": 1, "form": "open", "percent_of_the_area": 89.0, "mean_speed_1e5_m_s": 8.33}, {"copies": 6, "form": "closed, around electrons", "percent_of_the_area": 7.0, "mean_speed_1e5_m_s": 4.39}, {"copies": 6, "form": "closed, around electrons", "percent_of_the_area": 2.5, "mean_speed_1e5_m_s": 6.14}, {"copies": 6, "form": "closed, around electrons", "percent_of_the_area": 1.1, "mean_speed_1e5_m_s": 3.07}], "percent_of_the_projected_states_within_0.1_eV_of_the_Fermi_level_in_r²SCAN": {"Ta p": 1, "Ta d": 91, "N p": 7}, "run_times": ["r²SCAN relaxation of the crystal, with a search for lower electronic states, in the DFT code (3 atoms): 65 s on 16 vCPUs (AMD EPYC).", "PBEsol relaxation of the crystal, with a search for lower electronic states, in the DFT code (3 atoms): 30 s on 32 vCPUs (AMD EPYC).", "RPBE relaxation of the crystal, with a search for lower electronic states, in the DFT code (3 atoms): 33 s on 32 vCPUs (AMD EPYC).", "r²SCAN Fermi surface, in the DFT code (3 atoms): 15 s on 16 vCPUs (AMD EPYC).", "PBEsol Fermi surface, in the DFT code (3 atoms): 9 s on 16 vCPUs (AMD EPYC).", "RPBE Fermi surface, in the DFT code (3 atoms): 7 s on 16 vCPUs (AMD EPYC).", "r²SCAN with spin–orbit coupling Fermi surface, in the DFT code (3 atoms): 24 s on 16 vCPUs (AMD EPYC).", "LAK Fermi surface, in the DFT code (3 atoms): 10 s on 16 vCPUs (AMD EPYC).", "TASK Fermi surface, in the DFT code (3 atoms): 10 s on 16 vCPUs (AMD EPYC).", "HSE06 Fermi surface, in the DFT code (3 atoms): 25 s on 16 vCPUs (AMD EPYC)."]}